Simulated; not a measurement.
{"material": "amorphous Si₈₃Y₁₂La₅ oxynitride with 28% N", "family": "silicate, aluminate and oxynitride glasses", "design": {"Al": 0, "Mg": 0, "Sr": 0, "La": 5, "Y": 12, "Sc": 0, "Ta": 0, "Ti": 0, "nitrogen": 28}, "nominal_atomic_percent": {"Si": 30.97, "Y": 4.48, "La": 1.87, "O": 45.13, "N": 17.55}, "method": "One small cell of this glass, which a learned potential quenched from the melt. r²SCAN in the DFT code relaxed the atoms without spin, in a cell whose volume the potential had set, and HSE06 was run on the result. A gap lies between a cell's highest filled and lowest empty levels at Γ, so tail and defect states count. The formation energy is from the elements' crystals and O₂ and N₂ molecules, with no correction. The quench is many orders of magnitude faster than any real melt's, and the glass has no hydrogen or pores, so a deposited film may be denser or lighter. This composition may crystallise, unmix or lose nitrogen when it is really melted.", "check_against_measurements": "None of these values has been checked against measurements.", "atoms_in_the_cell": {"La": 2, "N": 14, "O": 36, "Si": 24, "Y": 4}, "shows_crystalline_order": false, "formation_energy_ev_per_atom": -2.471, "r2scan_gap_ev": 3.573, "hse06_gap_ev": 4.669, "relaxation": {"converged": true, "steps": 7, "energy_change_ev": -0.125, "largest_force_left_ev_per_angstrom": 0.048}, "structure_from_the_learned_potential": {"cubic_cell_side_angstrom": 10.258, "positions_angstrom": {"La": [[3.973, 9.605, 0.783], [7.507, 9.709, 9.136]], "N": [[10.208, 5.26, 9.781], [0.455, 7.787, 2.203], [0.773, 7.57, 7.223], [9.208, 5.593, 3.301], [1.185, 10.106, 8.488], [0.651, 2.205, 6.782], [7.262, 3.189, 3.673], [3.755, 0.992, 9.313], [7.818, 4.358, 1.169], [2.52, 4.582, 9.37], [2.112, 5.57, 1.545], [5.013, 1.645, 4.78], [6.473, 7.712, 8.418], [8.316, 8.394, 2.115]], "O": [[5.575, 2.887, 10.134], [9.708, 8.431, 9.783], [1.699, 1.928, 1.359], [4.644, 3.374, 2.642], [0.105, 9.856, 6.028], [8.519, 8.176, 7.054], [6.146, 1.276, 8.026], [1.484, 6.26, 4.14], [6.574, 5.814, 3.289], [3.258, 0.879, 6.712], [9.463, 7.867, 4.684], [6.744, 6.481, 5.9], [5.26, 4.413, 5.015], [9.404, 1.703, 4.698], [9.817, 2.607, 10.111], [3.4, 8.818, 7.886], [6.44, 10.069, 0.988], [2.528, 4.989, 6.76], [8.778, 0.704, 7.691], [6.402, 9.163, 6.066], [7.853, 3.981, 9.052], [4.472, 3.375, 7.876], [5.726, 5.456, 9.99], [4.537, 6.985, 4.696], [9.379, 2.208, 2.238], [5.634, 8.823, 3.04], [3.63, 9.505, 4.719], [3.131, 7.918, 2.731], [10.02, 0.1, 1.032], [7.533, 0.474, 3.388], [1.746, 7.365, 9.712], [0.838, 3.643, 4.258], [2.065, 1.416, 4.514], [9.957, 5.206, 5.949], [4.601, 7.721, 0.065], [4.331, 6.14, 7.993]], "Si": [[5.451, 3.092, 3.994], [0.148, 1.695, 1.094], [2.912, 0.097, 8.087], [9.782, 8.756, 1.162], [0.223, 5.148, 4.445], [9.312, 7.339, 3.16], [9.894, 8.297, 6.192], [6.646, 4.161, 10.168], [6.936, 7.823, 6.812], [9.082, 4.121, 10.21], [3.512, 4.674, 8.028], [4.951, 2.079, 8.778], [5.299, 6.827, 9.195], [7.018, 9.498, 2.392], [8.385, 1.912, 3.442], [0.723, 2.222, 5.083], [3.522, 0.902, 5.123], [0.836, 8.357, 8.743], [4.292, 8.353, 3.81], [0.113, 0.678, 7.31], [1.834, 6.826, 2.594], [5.817, 5.884, 4.73], [7.752, 4.714, 2.854], [1.53, 5.745, 10.209]], "Y": [[2.875, 7.21, 6.521], [3.15, 3.532, 1.159], [6.914, 0.931, 6.011], [0.566, 4.311, 7.671]]}}, "structure_relaxed_by_dft": {"cubic_cell_side_angstrom": 10.258, "positions_angstrom": {"La": [[3.95, 9.53, 0.733], [7.519, 9.705, 9.147]], "N": [[10.193, 5.291, 9.79], [0.452, 7.785, 2.199], [0.777, 7.586, 7.238], [9.193, 5.594, 3.304], [1.208, 10.103, 8.495], [0.654, 2.208, 6.788], [7.252, 3.19, 3.675], [3.796, 0.969, 9.323], [7.811, 4.35, 1.163], [2.493, 4.576, 9.368], [2.102, 5.569, 1.534], [5.003, 1.654, 4.805], [6.446, 7.72, 8.351], [8.312, 8.404, 2.133]], "O": [[5.615, 2.855, 10.111], [9.703, 8.446, 9.794], [1.707, 1.915, 1.374], [4.64, 3.356, 2.633], [0.112, 9.869, 6.05], [8.518, 8.204, 7.027], [6.155, 1.284, 7.983], [1.456, 6.24, 4.127], [6.552, 5.806, 3.251], [3.248, 0.866, 6.727], [9.495, 7.89, 4.675], [6.778, 6.489, 5.842], [5.248, 4.42, 5.002], [9.367, 1.684, 4.725], [9.835, 2.625, 10.147], [3.421, 8.812, 7.955], [6.441, 10.094, 0.997], [2.529, 4.989, 6.762], [8.799, 0.695, 7.74], [6.412, 9.168, 6.01], [7.896, 3.951, 9.042], [4.454, 3.361, 7.878], [5.767, 5.426, 9.936], [4.554, 7.005, 4.7], [9.391, 2.24, 2.27], [5.599, 8.866, 3.033], [3.601, 9.501, 4.733], [3.125, 7.904, 2.747], [10.015, 0.116, 1.066], [7.525, 0.481, 3.391], [1.756, 7.393, 9.737], [0.793, 3.623, 4.254], [2.062, 1.42, 4.512], [9.93, 5.233, 5.94], [4.662, 7.668, 0.075], [4.319, 6.127, 8.004]], "Si": [[5.436, 3.086, 3.992], [0.154, 1.712, 1.119], [2.923, 0.088, 8.105], [9.779, 8.771, 1.173], [0.199, 5.13, 4.452], [9.312, 7.346, 3.164], [9.904, 8.314, 6.193], [6.673, 4.127, 10.133], [6.949, 7.828, 6.765], [9.094, 4.138, 10.217], [3.493, 4.658, 8.038], [4.968, 2.069, 8.765], [5.335, 6.801, 9.16], [6.999, 9.515, 2.395], [8.381, 1.91, 3.445], [0.707, 2.207, 5.095], [3.508, 0.906, 5.141], [0.835, 8.363, 8.759], [4.281, 8.362, 3.822], [0.127, 0.684, 7.336], [1.83, 6.808, 2.596], [5.818, 5.887, 4.702], [7.745, 4.715, 2.836], [1.519, 5.751, 10.199]], "Y": [[2.887, 7.219, 6.565], [3.132, 3.54, 1.159], [6.939, 0.933, 5.998], [0.536, 4.344, 7.657]]}}, "run_times": ["a learned potential's quench at 7 K/ps in LAMMPS, 4 melts to a run, 4 runs (397 to 402 atoms): 4,838 to 4,909 s each on 4 vCPUs (AMD EPYC).", "a learned potential's quench of 6 small cells in LAMMPS (80 atoms): 292 s on 4 vCPUs (AMD EPYC).", "r²SCAN relaxation, 6 runs (78 to 81 atoms): 20 to 56 s each on 16 vCPUs (AMD EPYC, Intel Xeon).", "r²SCAN single point, 6 runs (78 to 81 atoms): 5 to 23 s each on 16 vCPUs (AMD EPYC, Intel Xeon).", "HSE06 single point, 6 runs (78 to 81 atoms): 11 to 23 s each on 16 vCPUs (AMD EPYC, Intel Xeon)."]}